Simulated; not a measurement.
{"material": "amorphous Si₉₄Ti₆ oxynitride with 30% N", "family": "silicate, aluminate and oxynitride glasses", "design": {"Al": 0, "Mg": 0, "Sr": 0, "La": 0, "Y": 0, "Sc": 0, "Ta": 0, "Ti": 6, "nitrogen": 30}, "nominal_atomic_percent": {"Si": 34.32, "Ti": 2.19, "O": 44.44, "N": 19.05}, "method": "One small cell of this glass, which a learned potential quenched from the melt. r²SCAN in the DFT code relaxed the atoms without spin, in a cell whose volume the potential had set, and HSE06 was run on the result. A gap lies between a cell's highest filled and lowest empty levels at Γ, so tail and defect states count. The formation energy is from the elements' crystals and O₂ and N₂ molecules, with no correction. The quench is many orders of magnitude faster than any real melt's, and the glass has no hydrogen or pores, so a deposited film may be denser or lighter. This composition may crystallise, unmix or lose nitrogen when it is really melted.", "check_against_measurements": "None of these values has been checked against measurements.", "atoms_in_the_cell": {"N": 14, "O": 35, "Si": 26, "Ti": 2}, "shows_crystalline_order": false, "formation_energy_ev_per_atom": -2.269, "r2scan_gap_ev": 1.664, "hse06_gap_ev": 2.771, "relaxation": {"converged": true, "steps": 5, "energy_change_ev": -0.147, "largest_force_left_ev_per_angstrom": 0.06}, "structure_from_the_learned_potential": {"cubic_cell_side_angstrom": 10.047, "positions_angstrom": {"N": [[8.85, 6.564, 1.338], [6.382, 8.346, 5.695], [4.282, 4.627, 1.877], [3.061, 4.817, 6.482], [5.743, 2.314, 3.016], [1.676, 1.619, 9.959], [5.294, 4.3, 4.441], [2.696, 6.728, 8.791], [0.841, 3.631, 5.071], [7.331, 0.293, 7.701], [3.122, 7.199, 1.638], [3.667, 9.186, 0.144], [1.669, 4.548, 1.282], [9.958, 6.86, 8.539]], "O": [[2.692, 1.76, 6.003], [2.1, 9.764, 2.229], [3.686, 7.55, 5.658], [7.817, 8.323, 9.671], [9.136, 1.777, 6.068], [4.183, 1.624, 0.97], [7.915, 3.557, 4.927], [1.143, 6.443, 5.701], [8.305, 6.62, 6.447], [5.034, 0.58, 6.192], [8.238, 7.321, 3.983], [7.635, 4.245, 2.578], [1.549, 4.092, 8.664], [5.127, 8.429, 7.741], [1.646, 8.69, 4.503], [0.919, 1.117, 4.049], [6.441, 4.149, 0.27], [1.679, 8.531, 7.114], [6.545, 0.54, 1.011], [7.998, 5.666, 9.03], [4.099, 4.416, 9.07], [5.487, 5.839, 6.673], [3.034, 2.748, 3.627], [9.231, 4.32, 7.059], [1.054, 8.95, 9.627], [4.658, 9.677, 2.629], [8.932, 9.19, 5.827], [3.838, 1.235, 8.371], [10.043, 0.479, 7.951], [9.543, 3.464, 0.251], [9.762, 8.976, 2.746], [4.976, 3.077, 6.821], [5.105, 6.516, 0.023], [9.159, 0.618, 0.269], [2.511, 5.451, 3.769]], "Si": [[1.338, 7.771, 8.517], [7.984, 7.883, 5.515], [3.407, 8.906, 1.844], [2.817, 5.028, 8.254], [8.731, 7.013, 9.752], [4.994, 4.875, 0.323], [9.0, 7.585, 2.623], [0.507, 0.461, 9.496], [8.852, 0.427, 6.871], [2.757, 5.487, 2.105], [1.875, 2.281, 4.681], [3.731, 7.426, 10.008], [2.082, 7.804, 5.748], [1.863, 5.047, 5.226], [8.955, 5.78, 7.639], [5.119, 7.4, 6.421], [6.769, 3.563, 3.789], [6.029, 9.569, 6.891], [4.085, 1.711, 6.854], [9.3, 3.339, 5.753], [3.295, 0.879, 9.859], [1.053, 9.691, 3.42], [1.184, 3.468, 0.128], [4.738, 4.503, 6.057], [4.419, 3.486, 3.16], [5.327, 1.012, 1.979]], "Ti": [[8.156, 4.49, 0.854], [7.584, 0.061, 9.673]]}}, "structure_relaxed_by_dft": {"cubic_cell_side_angstrom": 10.047, "positions_angstrom": {"N": [[8.883, 6.563, 1.335], [6.381, 8.332, 5.689], [4.254, 4.612, 1.864], [3.076, 4.801, 6.47], [5.741, 2.343, 2.985], [1.67, 1.626, 9.944], [5.3, 4.311, 4.433], [2.682, 6.717, 8.808], [0.838, 3.62, 5.089], [7.33, 0.259, 7.704], [3.111, 7.207, 1.649], [3.672, 9.193, 0.141], [1.616, 4.617, 1.258], [9.958, 6.869, 8.526]], "O": [[2.707, 1.763, 6.014], [2.147, 9.786, 2.259], [3.679, 7.506, 5.671], [7.845, 8.356, 9.712], [9.119, 1.768, 6.068], [4.168, 1.632, 0.97], [7.913, 3.562, 4.926], [1.148, 6.414, 5.727], [8.294, 6.61, 6.44], [5.035, 0.576, 6.174], [8.281, 7.279, 3.986], [7.664, 4.238, 2.575], [1.513, 4.108, 8.643], [5.104, 8.435, 7.724], [1.647, 8.642, 4.5], [0.93, 1.099, 4.07], [6.433, 4.13, 0.255], [1.681, 8.534, 7.118], [6.546, 0.556, 0.976], [7.975, 5.727, 9.044], [4.068, 4.398, 9.085], [5.497, 5.833, 6.695], [3.034, 2.762, 3.651], [9.209, 4.307, 7.081], [1.022, 8.94, 9.632], [4.699, 9.685, 2.616], [8.93, 9.179, 5.82], [3.869, 1.252, 8.375], [10.031, 0.45, 7.947], [9.484, 3.496, 0.212], [9.799, 8.949, 2.739], [5.009, 3.071, 6.803], [5.086, 6.505, 0.028], [9.176, 0.65, 0.289], [2.501, 5.453, 3.769]], "Si": [[1.343, 7.774, 8.518], [7.983, 7.876, 5.504], [3.443, 8.903, 1.851], [2.808, 5.014, 8.251], [8.759, 7.044, 9.752], [4.985, 4.869, 0.322], [9.016, 7.564, 2.622], [0.514, 0.464, 9.486], [8.84, 0.409, 6.873], [2.735, 5.495, 2.1], [1.883, 2.274, 4.699], [3.717, 7.423, 10.017], [2.084, 7.777, 5.761], [1.877, 5.033, 5.222], [8.938, 5.781, 7.65], [5.115, 7.386, 6.432], [6.766, 3.57, 3.784], [6.02, 9.565, 6.886], [4.108, 1.716, 6.852], [9.294, 3.338, 5.762], [3.299, 0.886, 9.85], [1.084, 9.674, 3.427], [1.142, 3.522, 0.126], [4.75, 4.501, 6.056], [4.413, 3.498, 3.155], [5.334, 1.026, 1.953]], "Ti": [[8.122, 4.521, 0.858], [7.616, 0.087, 9.676]]}}, "run_times": ["a learned potential's quench at 7 K/ps in LAMMPS, 4 melts to a run, 4 runs (397 to 400 atoms): 4,153 to 4,520 s each on 4 vCPUs (AMD EPYC).", "a learned potential's quench of 6 small cells in LAMMPS (82 atoms): 222 s on 4 vCPUs (AMD EPYC).", "r²SCAN relaxation, 6 runs (77 to 82 atoms): 24 to 50 s each on 16 vCPUs (AMD EPYC).", "r²SCAN single point, 6 runs (77 to 82 atoms): 6 to 12 s each on 16 vCPUs (AMD EPYC).", "HSE06 single point, 6 runs (77 to 82 atoms): 17 to 22 s each on 16 vCPUs (AMD EPYC)."]}